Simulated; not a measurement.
{"formula": "FrRa2Zn2F9", "space_group": "R3m", "property": "effective masses", "method": {"name": "r²SCAN without spin–orbit coupling or phonons, as the bare bands' conductivity masses, averaged over each edge's carriers at 300 K", "program": "The DFT code and BoltzTraP2 26.3.1"}, "notes": ["A carrier's mass is the harmonic mean over directions.", "The distance to the next band is the least at one k-point, among the states within 0.1 eV of the edge.", "Spin–orbit coupling on its heavy atoms can change the masses markedly.", "Values are capped at 50 mₑ. A heavier mass is only rough, and the interpolation's noise can make it far too light.", "Coordinates of k are in the reciprocal axes of the conventional cell.", "The remaining notes are on the crystal's structure and ground state.", "Nearly all the compounds of Fr and Ra from which the hull is built are copies of like elements' compounds, so a missing competing phase is likelier than usual.", "The gap of a halide in r²SCAN is typically 25 to 35% too narrow, by our tests.", "With spin–orbit coupling a gap in r²SCAN is usually too narrow, so it needn't be nearer the real one than the gap without."], "caution": "Some of these results are doubtful; see the notes after them.", "structure": {"cell": {"a": 5.991, "c": 21.732}, "sites": [["Fr", "3a", 0, 0, 0], ["Ra", "3a", 0, 0, 0.2154], ["Ra", "3a", 0, 0, 0.4235], ["Zn", "3a", 0, 0, 0.6084], ["Zn", "3a", 0, 0, 0.825], ["F", "9b", 0.1595, 0.8405, 0.5444], ["F", "9b", 0.1652, 0.8348, 0.3173], ["F", "9b", 0.1652, 0.8348, 0.7805]], "relaxed_in": "r²SCAN", "starting_structure": "a guess, made by putting other elements into another crystal's structure, with its cell estimated from like compounds, by learned potentials and a fit to DFT's volumes"}, "values": {"electron_mass_mₑ": 0.43, "electron_masses_by_direction_mₑ": {"in the ab plane": 0.42, "along c": 0.44}, "electron_density_of_states_mass_mₑ": 0.42, "effective_density_of_conduction_states_at_300_K_per_cm3": 6.8e+18, "conduction_bottom_at": "Γ", "distance_to_the_next_conduction_band_eV": 2.29, "hole_mass_mₑ": 10, "hole_masses_by_direction_mₑ": {"in the ab plane": 6.9, "along c": "over 50"}, "hole_density_of_states_mass_mₑ": 27, "effective_density_of_valence_states_at_300_K_per_cm3": 3.5e+21, "valence_top_at": "Γ", "distance_to_the_next_valence_band_eV": 0.0}, "ground_state": {"method": "r²SCAN", "program": "dft", "energy_above_hull_meV_per_atom": 15, "magnetic_order": "none"}, "notes_on_the_results": {"notes": ["Holes, whose edge lies at Γ: 6.93 mₑ in the ab plane and 170 along c, with a harmonic mean of 10.2. Their density-of-states mass, with all bands and valleys, is 26.7 mₑ. Two bands meet at the edge, to within 5 meV.", "With spin–orbit coupling the valence top is at a point near k = (0, 0, 1.25), so the holes' masses may differ from these."], "on_the_method": {"known_error": "We have no test on bands as narrow as its holes', whose masses depend strongly on the functional, and whose real carriers often hop as small polarons, while in our tests the electrons' masses of 12 semiconductors were 8% off HSE06's."}}, "run_times": {"this_property": ["r²SCAN single point with band energies, 3 runs (14 atoms, 50 k-points): from 27 s (bands at 1 k-point) to 59 s (bands at 32 k-points) on 4 vCPUs (Intel Xeon), summing to 1.9 min.", "r²SCAN single point with band energies, 4 runs (14 atoms, 50 k-points): from 24 s (bands at 85 k-points) to 53 s (bands at 182 k-points) on 16 vCPUs, summing to 2.9 min.", "BoltzTraP2, band interpolation and Boltzmann transport (14 atoms, 5 bands, 278 irreducible k-points): 13 s on 4 vCPUs (AMD EPYC).", "Together these used 55 vCPU-minutes."]}}